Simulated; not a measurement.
{"series": "Selective deposition: Ru(EtCp)(dmpd) [(2,4-dimethylpentadienyl)(ethylcyclopentadienyl)ruthenium] on a layer of Si(nPr)(OMe)₃ [trimethoxy(propyl)silane] on each surface", "what_changes": "the surface", "about": "These values are gathered from the members' own records, and the series may have further members that aren't given here. A pair of members is compared in the methods that have both. The methods disagree on it if two put it in opposite orders, each by more than any stated margin, and it's otherwise too close to tell if one is within that margin. Signs are counted likewise. A percentage is null where the mean size is within the margin. Agreement between methods doesn't show that they're right.", "quantities": [{"quantity": "the whole precursor's adsorption energy on the full layer, in eV", "methods_and_checks": ["Plane-wave PAW DFT on slabs in the DFT code. Learned potentials proposed the structures, r²SCAN+rVV10 converged them, and any other method is a single point on those. Energies have no zero-point terms. Each member has the fastest of its searched reactions, by transition-state theory at 250 °C and 10 Pa, so the sort can change along the series. A product can fall back until its by-product leaves, or until a further step uses it up, which is assumed to take a second. An H atom that splits off an arriving molecule on a metal is assumed not to return. The layer is one packing in a small periodic cell, on an ideal slab, and a missing molecule repeats in every cell. A real layer has a range of gaps, and boundaries and dirt, and can spread aside to make room. A co-reactant can also change it, as by hydrolysing a silane's remaining ligands. So these numbers don't say whether a real film grows. No barrier in a layer has been checked against a measurement. Forty cases on layers were searched again, from another seed and with twice the effort. In r²SCAN+rVV10, 76 bound states moved by 0.06 eV on average (5% of the binding), and three were lower by 0.2 to 0.9 eV. 126 reactions' tops moved by 0.15 eV (13% of their mean distance from the gas's level): 12 were lower by 0.2 to 1.3 eV, and 14 higher by 0.2 to 1.0. So the fastest rate at 250 °C moved over a hundredfold on 17 of 75 faces. Both searches share their potentials and their rules for sites, and can miss the same path. These are calculated steps on ideal slabs, and no forecast of whether or where a film grows, even where the methods agree. A rule that we built on such steps called 22 of 50 published cases of selective deposition rightly (44%), where always saying “no selectivity” gets 25."], "members": [{"member": "amorphous SiO₂ with 4.1 OH per nm²", "r²SCAN+rVV10": -0.64, "rev-vdW-DF2": -0.6, "optB88-vdW": -0.88, "HSE06-D3(BJ)": -0.68, "ωB97M-V": -0.75}, {"member": "bare Ru(0001)", "r²SCAN+rVV10": -0.76, "rev-vdW-DF2": -0.63, "optB88-vdW": -0.92}, {"member": "bare TiN(100)", "r²SCAN+rVV10": -0.65, "rev-vdW-DF2": -0.55, "optB88-vdW": -0.81}], "agreement": {"margin": 0.1, "all methods": {"on_each_member's_sign": {"agree": 3, "disagree": 0}, "on_each_pair's_order": {"agree": 0, "disagree": 0, "too_close_to_tell": 3}}, "rev-vdW-DF2 against r²SCAN+rVV10": {"on_each_member's_sign": {"agree": 3, "disagree": 0}, "on_each_pair's_order": {"agree": 0, "disagree": 0, "too_close_to_tell": 3}, "mean_difference": 0.09, "mean_absolute_difference_as_percent_of_the_mean_size": 13.2, "mean_absolute_difference_in_changes_between_members_as_percent_of_their_mean_size": null}, "optB88-vdW against r²SCAN+rVV10": {"on_each_member's_sign": {"agree": 3, "disagree": 0}, "on_each_pair's_order": {"agree": 1, "disagree": 0, "too_close_to_tell": 2}, "mean_difference": -0.187, "mean_absolute_difference_as_percent_of_the_mean_size": 27.3, "mean_absolute_difference_in_changes_between_members_as_percent_of_their_mean_size": null}}}, {"quantity": "the energy of the fastest reaction's top on the full layer, from the reactants, in eV", "methods_and_checks": ["Plane-wave PAW DFT on slabs in the DFT code. Learned potentials proposed the structures, r²SCAN+rVV10 converged them, and any other method is a single point on those. Energies have no zero-point terms. Each member has the fastest of its searched reactions, by transition-state theory at 250 °C and 10 Pa, so the sort can change along the series. A product can fall back until its by-product leaves, or until a further step uses it up, which is assumed to take a second. An H atom that splits off an arriving molecule on a metal is assumed not to return. The layer is one packing in a small periodic cell, on an ideal slab, and a missing molecule repeats in every cell. A real layer has a range of gaps, and boundaries and dirt, and can spread aside to make room. A co-reactant can also change it, as by hydrolysing a silane's remaining ligands. So these numbers don't say whether a real film grows. No barrier in a layer has been checked against a measurement. Forty cases on layers were searched again, from another seed and with twice the effort. In r²SCAN+rVV10, 76 bound states moved by 0.06 eV on average (5% of the binding), and three were lower by 0.2 to 0.9 eV. 126 reactions' tops moved by 0.15 eV (13% of their mean distance from the gas's level): 12 were lower by 0.2 to 1.3 eV, and 14 higher by 0.2 to 1.0. So the fastest rate at 250 °C moved over a hundredfold on 17 of 75 faces. Both searches share their potentials and their rules for sites, and can miss the same path. These are calculated steps on ideal slabs, and no forecast of whether or where a film grows, even where the methods agree. A rule that we built on such steps called 22 of 50 published cases of selective deposition rightly (44%), where always saying “no selectivity” gets 25."], "members": [{"member": "amorphous SiO₂ with 4.1 OH per nm²", "note": "O–H* + Ru(EtCp)(dmpd) → O–Ru(EtCp)* + Hdmpd. Its top is a constrained structure, and no saddle.", "r²SCAN+rVV10": 3.44, "rev-vdW-DF2": 3.72, "optB88-vdW": 3.16, "HSE06-D3(BJ)": 3.75, "ωB97M-V": 3.13}, {"member": "bare Ru(0001)", "note": "Ru(EtCp)(dmpd) → C₁₄H₁₉Ru* + H*, by C–H scission. Its product has a RuC₁₄H₁₉ with no bond to the face or the layer. Whether that would stay wasn't calculated.", "r²SCAN+rVV10": 1.17, "rev-vdW-DF2": 1.38, "optB88-vdW": 1.1}, {"member": "bare TiN(100)", "note": "Ru(EtCp)(dmpd) → Ru(dmpd)* + EtCp*. Its top is a constrained structure, and no saddle. Its product has a C₇H₉ with no bond to the face or the layer. Whether that would stay wasn't calculated.", "r²SCAN+rVV10": 2.61, "rev-vdW-DF2": 2.97, "optB88-vdW": 2.49}], "agreement": {"margin": 0.1, "all methods": {"on_each_member's_sign": {"agree": 3, "disagree": 0}, "on_each_pair's_order": {"agree": 3, "disagree": 0}}, "rev-vdW-DF2 against r²SCAN+rVV10": {"on_each_member's_sign": {"agree": 3, "disagree": 0}, "on_each_pair's_order": {"agree": 3, "disagree": 0}, "mean_difference": 0.283, "mean_absolute_difference_as_percent_of_the_mean_size": 11.8, "mean_absolute_difference_in_changes_between_members_as_percent_of_their_mean_size": 6.6}, "optB88-vdW against r²SCAN+rVV10": {"on_each_member's_sign": {"agree": 3, "disagree": 0}, "on_each_pair's_order": {"agree": 3, "disagree": 0}, "mean_difference": -0.157, "mean_absolute_difference_as_percent_of_the_mean_size": 6.5, "mean_absolute_difference_in_changes_between_members_as_percent_of_their_mean_size": 9.3}}}, {"quantity": "the whole precursor's adsorption energy on the layer with one molecule missing, in eV", "methods_and_checks": ["Plane-wave PAW DFT on slabs in the DFT code. Learned potentials proposed the structures, r²SCAN+rVV10 converged them, and any other method is a single point on those. Energies have no zero-point terms. Each member has the fastest of its searched reactions, by transition-state theory at 250 °C and 10 Pa, so the sort can change along the series. A product can fall back until its by-product leaves, or until a further step uses it up, which is assumed to take a second. An H atom that splits off an arriving molecule on a metal is assumed not to return. The layer is one packing in a small periodic cell, on an ideal slab, and a missing molecule repeats in every cell. A real layer has a range of gaps, and boundaries and dirt, and can spread aside to make room. A co-reactant can also change it, as by hydrolysing a silane's remaining ligands. So these numbers don't say whether a real film grows. No barrier in a layer has been checked against a measurement. Forty cases on layers were searched again, from another seed and with twice the effort. In r²SCAN+rVV10, 76 bound states moved by 0.06 eV on average (5% of the binding), and three were lower by 0.2 to 0.9 eV. 126 reactions' tops moved by 0.15 eV (13% of their mean distance from the gas's level): 12 were lower by 0.2 to 1.3 eV, and 14 higher by 0.2 to 1.0. So the fastest rate at 250 °C moved over a hundredfold on 17 of 75 faces. Both searches share their potentials and their rules for sites, and can miss the same path. These are calculated steps on ideal slabs, and no forecast of whether or where a film grows, even where the methods agree. A rule that we built on such steps called 22 of 50 published cases of selective deposition rightly (44%), where always saying “no selectivity” gets 25."], "members": [{"member": "amorphous SiO₂ with 4.1 OH per nm²", "r²SCAN+rVV10": -0.92, "rev-vdW-DF2": -0.82, "optB88-vdW": -1.24, "HSE06-D3(BJ)": -0.93, "ωB97M-V": -1.06}, {"member": "bare Ru(0001)", "r²SCAN+rVV10": -1.25, "rev-vdW-DF2": -0.93, "optB88-vdW": -1.19}, {"member": "bare TiN(100)", "r²SCAN+rVV10": -1.07, "rev-vdW-DF2": -0.83, "optB88-vdW": -1.19}], "agreement": {"margin": 0.1, "all methods": {"on_each_member's_sign": {"agree": 3, "disagree": 0}, "on_each_pair's_order": {"agree": 0, "disagree": 0, "too_close_to_tell": 3}}, "rev-vdW-DF2 against r²SCAN+rVV10": {"on_each_member's_sign": {"agree": 3, "disagree": 0}, "on_each_pair's_order": {"agree": 1, "disagree": 0, "too_close_to_tell": 2}, "mean_difference": 0.22, "mean_absolute_difference_as_percent_of_the_mean_size": 20.4, "mean_absolute_difference_in_changes_between_members_as_percent_of_their_mean_size": 66.7}, "optB88-vdW against r²SCAN+rVV10": {"on_each_member's_sign": {"agree": 3, "disagree": 0}, "on_each_pair's_order": {"agree": 0, "disagree": 0, "too_close_to_tell": 3}, "mean_difference": -0.127, "mean_absolute_difference_as_percent_of_the_mean_size": 15.4, "mean_absolute_difference_in_changes_between_members_as_percent_of_their_mean_size": 115.2}}}, {"quantity": "the energy of the fastest reaction's top on the layer with one molecule missing, from the reactants, in eV", "methods_and_checks": ["Plane-wave PAW DFT on slabs in the DFT code. Learned potentials proposed the structures, r²SCAN+rVV10 converged them, and any other method is a single point on those. Energies have no zero-point terms. Each member has the fastest of its searched reactions, by transition-state theory at 250 °C and 10 Pa, so the sort can change along the series. A product can fall back until its by-product leaves, or until a further step uses it up, which is assumed to take a second. An H atom that splits off an arriving molecule on a metal is assumed not to return. The layer is one packing in a small periodic cell, on an ideal slab, and a missing molecule repeats in every cell. A real layer has a range of gaps, and boundaries and dirt, and can spread aside to make room. A co-reactant can also change it, as by hydrolysing a silane's remaining ligands. So these numbers don't say whether a real film grows. No barrier in a layer has been checked against a measurement. Forty cases on layers were searched again, from another seed and with twice the effort. In r²SCAN+rVV10, 76 bound states moved by 0.06 eV on average (5% of the binding), and three were lower by 0.2 to 0.9 eV. 126 reactions' tops moved by 0.15 eV (13% of their mean distance from the gas's level): 12 were lower by 0.2 to 1.3 eV, and 14 higher by 0.2 to 1.0. So the fastest rate at 250 °C moved over a hundredfold on 17 of 75 faces. Both searches share their potentials and their rules for sites, and can miss the same path. These are calculated steps on ideal slabs, and no forecast of whether or where a film grows, even where the methods agree. A rule that we built on such steps called 22 of 50 published cases of selective deposition rightly (44%), where always saying “no selectivity” gets 25."], "members": [{"member": "amorphous SiO₂ with 4.1 OH per nm²", "note": "O–H* + Ru(EtCp)(dmpd) → O–Ru(EtCp)* + Hdmpd.", "r²SCAN+rVV10": 0.22, "rev-vdW-DF2": 0.32, "optB88-vdW": -0.12, "HSE06-D3(BJ)": 0.31, "ωB97M-V": 0.16}, {"member": "bare Ru(0001)", "note": "Ru(EtCp)(dmpd) → C₁₄H₁₉Ru* + H*, by C–H scission.", "r²SCAN+rVV10": -1.03, "rev-vdW-DF2": -0.69, "optB88-vdW": -0.94}, {"member": "bare TiN(100)", "note": "[CH₃O]* + Ru(EtCp)(dmpd) → dmpd* + [CH₃O]Ru(EtCp), where the inhibitor's group is in square brackets. Its top is a constrained structure, and no saddle.", "r²SCAN+rVV10": 1.24, "rev-vdW-DF2": 1.52, "optB88-vdW": 1.1}], "agreement": {"margin": 0.1, "all methods": {"on_each_member's_sign": {"agree": 2, "disagree": 1}, "on_each_pair's_order": {"agree": 3, "disagree": 0}}, "rev-vdW-DF2 against r²SCAN+rVV10": {"on_each_member's_sign": {"agree": 3, "disagree": 0}, "on_each_pair's_order": {"agree": 3, "disagree": 0}, "mean_difference": 0.24, "mean_absolute_difference_as_percent_of_the_mean_size": 28.9, "mean_absolute_difference_in_changes_between_members_as_percent_of_their_mean_size": 10.6}, "optB88-vdW against r²SCAN+rVV10": {"on_each_member's_sign": {"agree": 2, "disagree": 1}, "on_each_pair's_order": {"agree": 3, "disagree": 0}, "mean_difference": -0.13, "mean_absolute_difference_as_percent_of_the_mean_size": 22.9, "mean_absolute_difference_in_changes_between_members_as_percent_of_their_mean_size": 18.9}}}]}